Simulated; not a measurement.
{"series": "Selective deposition: HfCl₄ [hafnium tetrachloride] on a layer of EtOH [ethanol] on each surface", "what_changes": "the surface", "about": "These values are gathered from the members' own records, and the series may have further members that aren't given here. A pair of members is compared in the methods that have both. The methods disagree on it if two put it in opposite orders, each by more than any stated margin, and it's otherwise too close to tell if one is within that margin. Signs are counted likewise. A percentage is null where the mean size is within the margin. Agreement between methods doesn't show that they're right.", "quantities": [{"quantity": "the whole precursor's adsorption energy on the full layer, in eV", "methods_and_checks": ["Plane-wave PAW DFT on slabs in the DFT code. Learned potentials proposed the structures, r²SCAN+rVV10 converged them, and any other method is a single point on those. Energies have no zero-point terms. Each member has the fastest of its searched reactions, by transition-state theory at 250 °C and 10 Pa, so the sort can change along the series. A product can fall back until its by-product leaves, or until a further step uses it up, which is assumed to take a second. An H atom that splits off an arriving molecule on a metal is assumed not to return. The layer is one packing in a small periodic cell, on an ideal slab, and a missing molecule repeats in every cell. A real layer has a range of gaps, and boundaries and dirt, and can spread aside to make room. A co-reactant can also change it, as by hydrolysing a silane's remaining ligands. So these numbers don't say whether a real film grows. No barrier in a layer has been checked against a measurement. Forty cases on layers were searched again, from another seed and with twice the effort. In r²SCAN+rVV10, 76 bound states moved by 0.06 eV on average (5% of the binding), and three were lower by 0.2 to 0.9 eV. 126 reactions' tops moved by 0.15 eV (13% of their mean distance from the gas's level): 12 were lower by 0.2 to 1.3 eV, and 14 higher by 0.2 to 1.0. So the fastest rate at 250 °C moved over a hundredfold on 17 of 75 faces. Both searches share their potentials and their rules for sites, and can miss the same path. These are calculated steps on ideal slabs, and no forecast of whether or where a film grows, even where the methods agree. A rule that we built on such steps called 22 of 50 published cases of selective deposition rightly (44%), where always saying “no selectivity” gets 25."], "members": [{"member": "Cu₂O(100) with 5.6 bridging OH per nm² (a model of copper's native oxide)", "r²SCAN+rVV10": -0.36, "rev-vdW-DF2": -0.3, "optB88-vdW": -0.46}, {"member": "a disordered RuO₂ layer on Ru(0001), with 3.8 OH per nm² (a model of ruthenium's native oxide)", "r²SCAN+rVV10": -2.13, "rev-vdW-DF2": -1.39, "optB88-vdW": -1.7}, {"member": "amorphous HfO₂ with 6.7 OH per nm²", "r²SCAN+rVV10": -0.55, "rev-vdW-DF2": -0.48, "optB88-vdW": -0.73, "HSE06-D3(BJ)": -0.75, "ωB97M-V": -0.64}, {"member": "amorphous MoO₃ with 4.1 OH per nm² (a model of molybdenum's native oxide)", "r²SCAN+rVV10": -1.74, "rev-vdW-DF2": -1.44, "optB88-vdW": -1.69, "HSE06-D3(BJ)": -1.66, "ωB97M-V": -1.49}, {"member": "amorphous Ta₂O₅ with 4.7 OH per nm²", "r²SCAN+rVV10": -0.44, "rev-vdW-DF2": -0.38, "optB88-vdW": -0.58, "HSE06-D3(BJ)": -0.57, "ωB97M-V": -0.49}, {"member": "amorphous TiO₂ with 4.1 OH per nm²", "r²SCAN+rVV10": -1.9, "rev-vdW-DF2": -1.52, "optB88-vdW": -1.8, "HSE06-D3(BJ)": -1.94, "ωB97M-V": -2.01}, {"member": "bare Co(0001)", "note": "It binds more strongly beyond a barrier to its entry.", "r²SCAN+rVV10": -0.38, "rev-vdW-DF2": -0.32, "optB88-vdW": -0.49}, {"member": "bare Cu(111)", "r²SCAN+rVV10": -0.37, "rev-vdW-DF2": -0.31, "optB88-vdW": -0.48}, {"member": "bare Mo(110)", "r²SCAN+rVV10": -0.41, "rev-vdW-DF2": -0.39, "optB88-vdW": -0.59}, {"member": "bare Ru(0001)", "note": "It binds more strongly beyond a barrier to its entry.", "r²SCAN+rVV10": -0.37, "rev-vdW-DF2": -0.31, "optB88-vdW": -0.47}, {"member": "bare TiN(100)", "r²SCAN+rVV10": -0.38, "rev-vdW-DF2": -0.32, "optB88-vdW": -0.48}, {"member": "bare W(110)", "r²SCAN+rVV10": -0.42, "rev-vdW-DF2": -0.38, "optB88-vdW": -0.55}]}, {"quantity": "the energy of the fastest reaction's top on the full layer, from the reactants, in eV"}, {"quantity": "the whole precursor's adsorption energy on the layer with one molecule missing, in eV", "methods_and_checks": ["Plane-wave PAW DFT on slabs in the DFT code. Learned potentials proposed the structures, r²SCAN+rVV10 converged them, and any other method is a single point on those. Energies have no zero-point terms. Each member has the fastest of its searched reactions, by transition-state theory at 250 °C and 10 Pa, so the sort can change along the series. A product can fall back until its by-product leaves, or until a further step uses it up, which is assumed to take a second. An H atom that splits off an arriving molecule on a metal is assumed not to return. The layer is one packing in a small periodic cell, on an ideal slab, and a missing molecule repeats in every cell. A real layer has a range of gaps, and boundaries and dirt, and can spread aside to make room. A co-reactant can also change it, as by hydrolysing a silane's remaining ligands. So these numbers don't say whether a real film grows. No barrier in a layer has been checked against a measurement. Forty cases on layers were searched again, from another seed and with twice the effort. In r²SCAN+rVV10, 76 bound states moved by 0.06 eV on average (5% of the binding), and three were lower by 0.2 to 0.9 eV. 126 reactions' tops moved by 0.15 eV (13% of their mean distance from the gas's level): 12 were lower by 0.2 to 1.3 eV, and 14 higher by 0.2 to 1.0. So the fastest rate at 250 °C moved over a hundredfold on 17 of 75 faces. Both searches share their potentials and their rules for sites, and can miss the same path. These are calculated steps on ideal slabs, and no forecast of whether or where a film grows, even where the methods agree. A rule that we built on such steps called 22 of 50 published cases of selective deposition rightly (44%), where always saying “no selectivity” gets 25."], "members": [{"member": "Cu₂O(100) with 5.6 bridging OH per nm² (a model of copper's native oxide)", "r²SCAN+rVV10": -1.01, "rev-vdW-DF2": -0.65, "optB88-vdW": -0.9, "HSE06-D3(BJ)": -1.1}, {"member": "a disordered RuO₂ layer on Ru(0001), with 3.8 OH per nm² (a model of ruthenium's native oxide)", "r²SCAN+rVV10": -2.41, "rev-vdW-DF2": -1.83, "optB88-vdW": -2.1}, {"member": "amorphous MoO₃ with 4.1 OH per nm² (a model of molybdenum's native oxide)", "r²SCAN+rVV10": -1.65, "rev-vdW-DF2": -1.35, "optB88-vdW": -1.61, "HSE06-D3(BJ)": -1.4, "ωB97M-V": -1.37}, {"member": "amorphous Ta₂O₅ with 4.7 OH per nm²", "r²SCAN+rVV10": -1.37, "rev-vdW-DF2": -1.02, "optB88-vdW": -1.28, "HSE06-D3(BJ)": -1.41, "ωB97M-V": -1.56}, {"member": "amorphous TiO₂ with 4.1 OH per nm²", "r²SCAN+rVV10": -2.1, "rev-vdW-DF2": -1.73, "optB88-vdW": -1.98, "HSE06-D3(BJ)": -2.14, "ωB97M-V": -2.21}, {"member": "bare Co(0001)", "note": "It binds more strongly beyond a barrier to its entry.", "r²SCAN+rVV10": -0.37, "rev-vdW-DF2": -0.29}, {"member": "bare Cu(111)", "r²SCAN+rVV10": -2.54, "rev-vdW-DF2": -2.11, "optB88-vdW": -2.31}, {"member": "bare Mo(110)", "note": "It binds more strongly beyond a barrier to its entry.", "r²SCAN+rVV10": -0.36, "rev-vdW-DF2": -0.32, "optB88-vdW": -0.48}, {"member": "bare Ru(0001)", "r²SCAN+rVV10": -2.72, "rev-vdW-DF2": -2.13, "optB88-vdW": -2.28}, {"member": "bare TiN(100)", "note": "It binds more strongly beyond a barrier to its entry.", "r²SCAN+rVV10": -0.54, "optB88-vdW": -0.68}, {"member": "bare W(110)", "note": "It binds more strongly beyond a barrier to its entry.", "r²SCAN+rVV10": -0.39, "rev-vdW-DF2": -0.33, "optB88-vdW": -0.5}]}, {"quantity": "the energy of the fastest reaction's top on the layer with one molecule missing, from the reactants, in eV"}]}